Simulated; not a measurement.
{"film": "amorphous In–Ga–Zn oxide (In:Ga:Zn = 1:1:4)", "defect": "one added Cl", "series": "Added Cl atoms in amorphous In–Ga–Zn oxide (In:Ga:Zn = 1:1:4), from site to site", "method": "Plane-wave PAW DFT in our DFT code, at the one k-point (¼, ¼, ¼) and at the film's own fixed lattice. r²SCAN found the structures, with the middle of a smooth cutoff at 330 eV in the searches and then at 540 eV. HSE06, DD-PBE0 and HISS are single points at those structures, at 510 eV. DD-PBE0 has 1/ε∞ = 0.272 of exact exchange, by the film's calculated ε∞, and HISS is a double range-separated hybrid. An even number of electrons was relaxed without spin, and then tested for a lower magnetic state in r²SCAN, but not in the hybrids. \"HSE06, relaxed\" is no single point, but has each structure converged again in HSE06. At each charge DFT relaxed starting structures about the site. Where a first round of those gave a form of the wanted sort, with an even number of electrons, a learned potential proposed more. The lowest form of that sort was taken, which needn't be the lowest in the cell. Where hops were searched, it then settled, step by step, into any lower minimum that it reaches with its charge kept, either over less than 0.2 eV or, if that minimum is no hop away, by a way no higher than its lowest hop. The film wasn't annealed about it. Only the ion Cl⁻ was searched, between the film's atoms or in the place of an O that it pushes out. The first starts lay within about 3.5 Å of the chosen O, and were followed wherever they relaxed to. A hop moves the defect by over 1.5 Å, or changes which anions are bonded to each other. It keeps its charge all the way, and in r²SCAN has a barrier back of at least 0.15 eV. Ways on which the charge leaves for a band weren't aimed at, and don't count. A move of under 2.5 Å counts only if the ion both loses a metal and gains one. Changing places with an O was hardly searched. A hop may only cross the void that it's in, and leaving that can take several times as much, so the lowest doesn't show how mobile it is. A hop's barrier is r²SCAN's highest saddle over the start, with no zero-point energy or correction for images. Where it has several, those within 0.1 eV of that one were tested too, and some lower ones, as where its prefactor is large. Its rate adds the waiting time over any of them that lengthens the wait by a quarter or more in some method. An untested one may still be the slowest. A rate is along that one way, and counts no time in any minimum but the start. A hop's end may fall further. A single hop may be undone, so these aren't the activation energies of diffusion. Climbing-image nudged elastic bands (NEBs) ran towards the likeliest neighbouring minima. A saddle was sought at each hump, and any that converged was relaxed down both sides, until saddles, or NEBs with no hump, joined the two ends, or a few rounds had run. The lowest hops found are given, with each sort of end in turn. Rates are from harmonic transition-state theory with quantum modes and no thermal expansion, times Skodje and Truhlar's tunnelling factor for a parabolic barrier. A prefactor is one saddle's rate divided by exp(−barrier/kT), so it includes the zero-point energy, which the barrier leaves out. Every method's rate has r²SCAN's prefactor, in which any other mode within 15 cm⁻¹ of zero counts as 15. The modes are the whole cell's, at the lower cutoff. Structures and charges are r²SCAN's. A way that was still unjoined after a few rounds of NEBs was dropped, unless those put it under every joined hop, in which case more were run. In, Ga and Zn count as bonded to O, F or N within 2.65, 2.35 and 2.5 Å, and to Cl within 0.35 more. Two anions are bonded within 2.1 Å, or 2.3 with Cl. A metal's count of O leaves out an added O₂. Its bond to O is broken or made if it passes that length by 0.15 Å on both sides.", "film's_making": "The film is modelled by 6 cubic, periodic and stoichiometric cells of 156 atoms, with no surface and no hydrogen of their own. A learned potential cooled each from a melt, at 10 K/ps from 1,900 to 700 K, at no pressure. 2 more of this film's cells were dropped for beginning to crystallise. r²SCAN relaxed the cells to zero pressure, though a cube keeps a shear stress of about 1 GPa, and aged them: it put a vacancy (neutral, and +2) or a proton at each O, or a hydride beside each metal atom, relaxed, undid that and relaxed again, and kept any form that was over 0.04 eV lower with no O–O or metal–metal bond. A wider search can still find lower ones. A sputtered or ALD film isn't made so, and its structure may differ.", "known_errors": "At 14 sites of seven such defects in two compositions, r²SCAN's search was repeated with about twice the starts and paths. Two, of F and Cl in an O's place, found lower starts and hadn't ended. Of the others' 14 lowest barriers, eight stayed within 0.05 eV, and six fell, by 3 to 23%, so a lower hop is often missed. Converged again in cells four times as large, in r²SCAN at the lower cutoff, 13 barriers moved by 0.06 eV (root mean square; 4% of their mean), and one of them by about 20%. Another, which moves 26 atoms, didn't converge there. At the same structures, 94 r²SCAN barriers, none of them O₂'s, differed in VASP by 0.05 eV (root mean square; 4% of their mean), and the oxide ion's by 9%. Against the RPA at the same structures, 131 barriers of F, Cl, N₂ and the oxide ion differed by 8% in r²SCAN, 4% in HSE06, 5% in DD-PBE0 and 14% in HISS (root mean squares, over their mean of 1.3 eV). These defects' prefactors weren't tested, and nor was the harmonic approximation.", "lab_check": "We know of no measured barrier or rate that is surely this defect's, so these values are unchecked.", "cell": {"atoms": "In12 Ga12 Zn48 O84", "side_Å": 12.51, "film's_density_g/cm³": 5.7}, "site": "cell 6, site 118, an O that was chosen at random, apart from its cell's others", "charges": [{"charge": "−1", "start": {"it_is": "a chloride ion", "its_anions": [{"atom": "Cl", "its_metals_(and_how_many_O_each_has)": "Zn at 2.50 Å (4 O), Zn at 2.83 Å (4 O), In at 2.84 Å (5 O)", "Bader_charge_e": -0.72}]}, "search": "21 relaxations at neighbouring places, 22 NEBs and 16 saddles, some of which may be the same", "hops": [{"hop": "Cl moves to another place", "its_move_Å": 3.87, "its_metals": {"kept": "none", "lost": "InZn2", "gained": "GaZn"}, "saddles_on_the_way": 2, "film's_change": {"furthest_move": "Cl by 3.87 Å", "move_over_0.5_Å": "1 Cl, 2 O, 3 Zn and 1 Ga", "bonds_broken": "1 Ga–O and 2 Zn–O", "bonds_made": "1 In–O and 3 Zn–O"}, "saddle": {"its_unstable_mode_moves_most": "O", "its_anions": [{"atom": "Cl", "its_metals_(and_how_many_O_each_has)": "Zn at 2.57 Å (4 O), In at 2.57 Å (5 O), Zn at 2.80 Å (4 O)", "Bader_charge_e": -0.69}], "moving_O's_metals": "Ga at 1.75 Å (4 O), Ga at 1.78 Å (4 O)", "atoms_within_3.5_Å_of_the_moving_O_xyz": "O 0.00 0.00 0.00; Ga 1.33 -1.14 0.01; Ga -1.38 1.11 0.11; O -0.29 2.60 0.01; O 2.62 0.24 -0.38; Cl -1.29 -1.23 -2.11; In 1.58 2.14 -0.85; O 0.17 0.16 2.95; O -2.31 0.94 1.79; O 1.50 -2.23 1.51; O -2.92 0.95 -0.88; O 1.84 -2.35 -1.28", "imaginary_wavenumber_cm⁻¹": 122}, "end": {"it_is": "a chloride ion", "its_anions": [{"atom": "Cl", "its_metals_(and_how_many_O_each_has)": "Zn at 2.34 Å (4 O), Ga at 2.48 Å (4 O)", "Bader_charge_e": -0.7}]}, "end_over_the_start_eV": {"r²SCAN": 1.08, "HSE06": 1.05, "DD-PBE0": 1.03, "HISS": 0.97, "HSE06, relaxed": 1.04}, "barrier_eV": {"r²SCAN": 1.83, "HSE06": 1.84, "DD-PBE0": 1.82, "HISS": 1.76, "HSE06, relaxed": 1.83}, "barrier's_range_across_methods": {"eV": 0.08, "percent_of_their_mean": 4}, "zero-point_change_eV": 0.07, "other_saddles_that_slow_it": [{"over_r²SCAN's_highest_eV": {"r²SCAN": -0.04, "HSE06": -0.03, "DD-PBE0": -0.02, "HISS": 0.01}, "imaginary_wavenumber_cm⁻¹": 64, "zero-point_change_eV": 0.06, "prefactor_THz": {"100 °C": 0.087, "250 °C": 0.12, "400 °C": 0.13}}], "rates": {"100 °C": {"prefactor_THz": 0.04, "log10_of_the_rate_per_second": {"r²SCAN": -14.2, "HSE06": -14.3, "DD-PBE0": -14.1, "HISS": -13.4, "HSE06, relaxed": -14.2}, "range_in_decades": 0.9}, "250 °C": {"prefactor_THz": 0.054, "log10_of_the_rate_per_second": {"r²SCAN": -7.0, "HSE06": -7.1, "DD-PBE0": -6.9, "HISS": -6.4, "HSE06, relaxed": -7.0}, "range_in_decades": 0.7}, "400 °C": {"prefactor_THz": 0.062, "log10_of_the_rate_per_second": {"r²SCAN": -3.0, "HSE06": -3.1, "DD-PBE0": -3.0, "HISS": -2.6, "HSE06, relaxed": -3.0}, "range_in_decades": 0.5}}, "notes": ["Its rates count the other saddle given too, while the barrier and the prefactor beside them are those of r²SCAN's highest alone. A height over it is from single points at both saddles, as the search left them, with spin tested only at a narrow gap. Relaxed HSE06 takes HSE06's."]}, {"hop": "Cl moves to another place", "its_move_Å": 4.96, "its_metals": {"kept": "none", "lost": "InZn2", "gained": "Zn3"}, "saddles_on_the_way": 1, "film's_change": {"furthest_move": "Cl by 4.96 Å", "move_over_0.5_Å": "1 Cl, 6 O and 2 Zn", "bonds_broken": "1 In–O, 1 Ga–O and 1 Zn–O", "bonds_made": "2 In–O and 1 Zn–O"}, "saddle": {"its_unstable_mode_moves_most": "Cl", "its_anions": [{"atom": "Cl", "its_metals_(and_how_many_O_each_has)": "Zn at 2.25 Å (3 O), Zn at 2.26 Å (3 O), In at 2.96 Å (4 O)", "Bader_charge_e": -0.65}], "atoms_within_3.5_Å_of_the_moving_Cl_xyz": "Cl 0.00 0.00 0.00; Zn 1.99 0.72 -0.77; Zn -1.11 -1.93 0.36; O 1.11 2.51 -0.56; O -2.72 -0.76 0.28; O -0.46 1.73 2.28; O -0.45 -1.93 -2.14; In -2.32 0.71 1.69; O -0.54 -2.07 2.20; Ga 0.03 2.94 0.92; O 1.90 0.01 -2.52; Zn 0.08 -0.26 -3.19", "imaginary_wavenumber_cm⁻¹": 62}, "end": {"it_is": "a chloride ion", "its_anions": [{"atom": "Cl", "its_metals_(and_how_many_O_each_has)": "Zn at 2.43 Å (5 O), Zn at 2.59 Å (4 O), Zn at 2.65 Å (4 O)", "Bader_charge_e": -0.7}]}, "end_over_the_start_eV": {"r²SCAN": 1.3, "HSE06": 1.32, "DD-PBE0": 1.31, "HISS": 1.3, "HSE06, relaxed": 1.32}, "barrier_eV": {"r²SCAN": 1.88, "HSE06": 1.92, "DD-PBE0": 1.92, "HISS": 1.86, "HSE06, relaxed": 1.93}, "barrier's_range_across_methods": {"eV": 0.07, "percent_of_their_mean": 3}, "zero-point_change_eV": 0.06, "rates": {"100 °C": {"prefactor_THz": 1.0, "log10_of_the_rate_per_second": {"r²SCAN": -13.4, "HSE06": -14.0, "DD-PBE0": -13.9, "HISS": -13.1, "HSE06, relaxed": -14.0}, "range_in_decades": 0.9}, "250 °C": {"prefactor_THz": 1.4, "log10_of_the_rate_per_second": {"r²SCAN": -6.0, "HSE06": -6.4, "DD-PBE0": -6.4, "HISS": -5.8, "HSE06, relaxed": -6.4}, "range_in_decades": 0.6}, "400 °C": {"prefactor_THz": 1.6, "log10_of_the_rate_per_second": {"r²SCAN": -1.9, "HSE06": -2.2, "DD-PBE0": -2.2, "HISS": -1.7, "HSE06, relaxed": -2.2}, "range_in_decades": 0.5}}}], "barriers_of_the_other_hops_that_were_found,_in_r²SCAN_at_the_lower_cutoff_eV": [2.25, 2.27, 2.34, 2.36, 2.74]}], "note_on_the_runs": "A run of rough relaxations has up to four, with the time of all and the steps of the longest.", "run_times": ["rough r²SCAN relaxations of a search, in our DFT code, 6 runs (157 atoms): 212 to 1,023 s each on 4 vCPUs (AMD EPYC).", "rough r²SCAN bands, with their saddles and descents, in our DFT code, 22 runs (157 atoms): 281 to 7,457 s each on 4 vCPUs (AMD EPYC, AMD EPYC 9755, Intel Xeon).", "r²SCAN saddle search and single point, in our DFT code, 2 runs (157 atoms): 199 to 200 s each on 8 vCPUs (AMD EPYC).", "single points in HSE06, DD-PBE0, HISS, with the search for lower states, in our DFT code, 4 runs (157 atoms): 37 to 42 s each on one H100.", "HSE06 saddle search and single point, in our DFT code, 2 runs (157 atoms): 29 to 36 s each on one H100.", "r²SCAN relaxation and single point, in our DFT code, 2 runs (157 atoms): 171 to 176 s each on 8 vCPUs (AMD EPYC).", "HSE06 relaxation and single point, in our DFT code, 2 runs (157 atoms): 24 to 29 s each on one H100.", "the whole cell's rough r²SCAN force constants, by finite differences, in our DFT code, 3 runs (157 atoms): 11,808 to 12,561 s each on 4 vCPUs (AMD EPYC 9755).", "the whole cell's rough r²SCAN force constants, by finite differences, in our DFT code (157 atoms): 208 s on one H100.", "single points in r²SCAN, HSE06, DD-PBE0, HISS, with the search for lower states, in our DFT code, 2 runs (157 atoms): 38 to 48 s each on one H100."]}